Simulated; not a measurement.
{"series": "Si at the Σ7 (321)[-111] symmetric tilt boundary of bcc metals", "what_changes": "the host", "about": "These values are gathered from the members' own records, and the series may have further members that aren't given here. A pair of members is compared in the methods that have both. The methods disagree on it if two put it in opposite orders, each by more than any stated margin, and it's otherwise too close to tell if one is within that margin. Signs are counted likewise. A percentage is null where the mean size is within the margin. Agreement between methods doesn't show that they're right.", "quantities": [{"quantity": "segregation energy, in eV: the guest's lowest form at the boundary less its lowest in the bulk, so negative where it's bound", "methods_and_checks": ["r²SCAN relaxations, from a learned potential's search, with the other methods as single points on those structures, scaled to their own lattices. They're at 0 K, with one guest in a small periodic cell. In our tests on 14 cases in metals, twice the area moved the lowest segregation energy by 0.04 eV on average (6% of the mean size, and at most 0.20 eV), and the change in the work of separation by 0.05 eV on average (5% of the mean size, and at most 0.39 eV). Harder searches on other potentials found a form over 0.05 eV lower, in the bulk or at the boundary, in none of 40 random cases, and on the faces in 1 of 40. This sort missed its lab check, of segregation energies in metals. Differences between guests' enthalpies in one metal were off by 0.43 eV, or 139% of their measured size. The median of three of our higher-energy boundaries stood for a polycrystal. Ours is the lowest site's energy at 0 K, while a measurement is made hot, and averages over many sites."], "members": [{"member": "Mo", "r²SCAN": -1.01, "PBEsol": -0.92, "RPBE": -0.91}, {"member": "W", "r²SCAN": -1.31, "PBEsol": -1.21, "RPBE": -1.19}], "agreement": {"margin": 0.05, "all methods": {"on_each_member's_sign": {"agree": 2, "disagree": 0}, "on_each_pair's_order": {"agree": 1, "disagree": 0}}, "PBEsol against r²SCAN": {"on_each_member's_sign": {"agree": 2, "disagree": 0}, "on_each_pair's_order": {"agree": 1, "disagree": 0}, "mean_difference": 0.095, "mean_absolute_difference_as_percent_of_the_mean_size": 8.2, "mean_absolute_difference_in_changes_between_members_as_percent_of_their_mean_size": 3.3}, "RPBE against r²SCAN": {"on_each_member's_sign": {"agree": 2, "disagree": 0}, "on_each_pair's_order": {"agree": 1, "disagree": 0}, "mean_difference": 0.11, "mean_absolute_difference_as_percent_of_the_mean_size": 9.5, "mean_absolute_difference_in_changes_between_members_as_percent_of_their_mean_size": 6.7}}}, {"quantity": "change in the ideal work of separation, in eV for each guest, when the boundary is parted into two free faces, with the guest in its lowest form on or just under either face", "methods_and_checks": ["r²SCAN relaxations, from a learned potential's search, with the other methods as single points on those structures, scaled to their own lattices. They're at 0 K, with one guest in a small periodic cell. In our tests on 14 cases in metals, twice the area moved the lowest segregation energy by 0.04 eV on average (6% of the mean size, and at most 0.20 eV), and the change in the work of separation by 0.05 eV on average (5% of the mean size, and at most 0.39 eV). Harder searches on other potentials found a form over 0.05 eV lower, in the bulk or at the boundary, in none of 40 random cases, and on the faces in 1 of 40. This sort passed its lab check, of the sign of a guest's effect on cohesion in metals. Most of those measurements are loose, and the size of the change is unchecked."], "members": [{"member": "Mo", "r²SCAN": -0.53, "PBEsol": -0.48, "RPBE": -0.49}, {"member": "W", "r²SCAN": -0.99, "PBEsol": -0.88, "RPBE": -0.9}], "agreement": {"margin": 0.05, "all methods": {"on_each_member's_sign": {"agree": 2, "disagree": 0}, "on_each_pair's_order": {"agree": 1, "disagree": 0}}, "PBEsol against r²SCAN": {"on_each_member's_sign": {"agree": 2, "disagree": 0}, "on_each_pair's_order": {"agree": 1, "disagree": 0}, "mean_difference": 0.08, "mean_absolute_difference_as_percent_of_the_mean_size": 10.5, "mean_absolute_difference_in_changes_between_members_as_percent_of_their_mean_size": 13.0}, "RPBE against r²SCAN": {"on_each_member's_sign": {"agree": 2, "disagree": 0}, "on_each_pair's_order": {"agree": 1, "disagree": 0}, "mean_difference": 0.065, "mean_absolute_difference_as_percent_of_the_mean_size": 8.6, "mean_absolute_difference_in_changes_between_members_as_percent_of_their_mean_size": 10.9}}}]}